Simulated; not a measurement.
{"property": "nucleation of a metal on a surface: a small cluster, flat against heaped", "metal": "In", "atoms": 5, "substrate": "α-cristobalite SiO₂(101) with 4.9 single silanols per nm²", "series": ["In clusters on α-cristobalite SiO₂(101) with 4.9 single silanols per nm², by the number of atoms", "Clusters of 5 atoms on α-cristobalite SiO₂(101) with 4.9 single silanols per nm², by the metal", "Clusters of 5 In atoms, by the substrate"], "slab": "The slab was cut from the bulk crystal, with two sheets of tetrahedra. Its lowest layers are held at the bulk's places, and their cut bonds are capped with H. Its top was annealed with the learned potential PET-MAD-S 1.6, and r²SCAN+rVV10 then chose among several forms. Its cell has 112 atoms.", "method": "Plane-wave PAW DFT, with a dipole correction, a 2×2 k-mesh and 0.03 eV of Gaussian smearing, from which the energies are extrapolated to none. r²SCAN+rVV10 (cutoff 570 eV) chose the structures. PBEsol (510 eV) and rev-vdW-DF2 (510 eV) relaxed those again wherever they give a value, with no wider search. All are on r²SCAN+rVV10's lattice. In the DFT code each final energy had a search for lower electronic states with collinear spins, which doesn't try every magnetic order. There is no spin–orbit, zero-point or thermal term, and no vibrations were calculated. The free atom is in each method's lowest state, which needn't be the real atom's.", "search": "The learned potentials PET-MAD-S v1.6.0 and PET-OMat-S v1.0.0 (with D3) and a third one relaxed 510 random, grown and altered starts, and any that split or came within 4.3 Å of its periodic image was dropped. r²SCAN+rVV10 at 450 eV on a 1×1 k-mesh shifted off Γ began to relax 22 of their low structures, and went on with 8, of which 4 had the full settings. A potential also chose some of the relaxations' steps, but every structure here ends on DFT's own forces (at most 0.06 eV/Å, or 0.08 in the other relaxed methods).", "definitions": "A cluster is heaped if an atom sits on top of others, or stands over 1.2 Å above one and clearly further from the slab, so an upright one counts. Any other is called flat, and can be tilted, puckered or even three-dimensional. Either may be a saddle. One under which a bond of the slab has parted counts apart, as reacted. Reactions, alloying and defects weren't searched for. But for their difference, the energies are of the lower of flat and heaped, and a positive binding is a gain.", "known_errors": "This method missed our own marks against measurements. In r²SCAN+rVV10, dimers' binding on metals had a median error of 47% (0.09 eV; always guessing the measured median gives 34%), too strong in 6 of 14, with the right sign in 10 of 11 changes over 0.1 eV. Lone atoms' binding, nearly all on metals, had a median error of 26% (0.53 eV; always guessing the measured median gives 15%), too strong in 21 of 26, with the right sign in 48 of 62 changes over 0.1 eV. Whether the flat cluster of six is the lower gave the observed wetting in 50 of 59 pairs, and wrongly said 'wets' in 9 and 'does not wet' in 0, while guessing that metals alone are wetted gets 50. No nitride, silica or passivated face was among these. A search of twice the effort from another seed, on 25 random pairs of this sort, ended over 0.1 eV lower for 8 of 129 structures and as much higher for 1 (by at most 1.2 eV, or 11% of that one's binding against free atoms). It found 6 forms that the first hadn't, and missed 3. With a denser mesh (and a metal one layer thicker) or a wider sheet, the binding per atom of 12 clusters of four against free atoms moved by at most 0.09 eV (2%). Heaped less flat moved by at most 0.11 eV (10% of its mean size), but for one case whose new search missed the lowest heap, by 2.0 eV.", "doubts": ["Some of these results are doubtful; see the notes after them."], "note": "Its flat form's atoms differ in height by 1.1 Å, so that form isn't a level layer.", "energies_eV": {"heaped less flat, for the whole cluster (positive if flat is lower)": {"r²SCAN+rVV10": -0.07, "PBEsol": -0.06, "rev-vdW-DF2": -0.06}, "binding per atom, against lone adatoms": {"r²SCAN+rVV10": 0.93, "PBEsol": 1.04, "rev-vdW-DF2": 0.91}, "binding of the last atom, against a lone adatom": {"r²SCAN+rVV10": 1.34, "PBEsol": 1.51, "rev-vdW-DF2": 1.28}, "binding per atom, against free atoms": {"r²SCAN+rVV10": 1.62, "PBEsol": 1.64, "rev-vdW-DF2": 1.52}, "binding against two clusters, of 3 and 2 atoms": {"r²SCAN+rVV10": 2.11, "PBEsol": 2.4, "rev-vdW-DF2": 2.05}}, "agreement_on_the_sign": {"heaped less flat, for the whole cluster (positive if flat is lower)": "all 3 methods agree", "binding per atom, against lone adatoms": "all 3 methods agree"}, "structures_in_r²SCAN+rVV10": {"surface_cell_ang": [[12.86, 0.0], [-2.05, 12.69]], "flat": {"shape": "three-dimensional", "raised_atoms": 0, "distances_between_neighbours_ang": [2.83, 2.85, 2.87, 2.92, 3.12, 3.78], "each_atom's_nearest_in_the_slab_ang": ["H 2.82", "H 3.19, O 3.36, H 3.51", "H 2.77, H 2.87", "O 2.84, H 3.11", "O 2.61, O 2.65, H 2.82, H 2.98"], "heights_over_the_clean_slab's_highest_atom_but_H_ang": [2.5, 1.8, 1.75, 2.59, 1.55], "largest_move_of_a_slab_atom_but_H_ang": 0.35, "bader_charge_e": 0.29, "atoms'_Hirshfeld_moments_muB": [0.3, 0.2, 0.3, 0.1, 0.0], "moment_of_the_cell_muB": 1.0, "highest_filled_and_lowest_empty_level_on_the_mesh_from_the_vacuum_eV": [-4.2, -3.52], "binding_within_the_cluster_lifted_off_and_frozen_eV": 6.62, "binding_of_that_frozen_cluster_to_the_slab_eV": 1.41, "distance_to_its_periodic_image_ang": 6.5, "atoms_from_its_middle_ang": ["In -0.83 -0.32 0.46", "In 2.73 0.74 -0.24", "In 0.27 2.18 -0.29", "In 1.60 -1.84 0.56", "In -3.77 -0.77 -0.49"], "nearest_slab_atoms_ang": ["O -2.94 1.25 -1.92", "O -2.66 -2.34 -2.31", "H -2.19 1.42 -1.30", "O 0.64 -2.23 -2.09", "H 2.39 3.61 -1.59", "H -1.74 -2.36 -1.99", "H 0.81 -3.19 -2.13", "O 2.18 -0.39 -3.35"]}, "heaped": {"shape": "three-dimensional", "raised_atoms": 1, "distances_between_neighbours_ang": [2.86, 2.89, 2.89, 2.91, 2.94, 3.33, 3.66], "each_atom's_nearest_in_the_slab_ang": ["O 2.73", "H 2.90, H 3.25", "O 4.56", "H 2.84", "O 3.11, O 3.21, H 3.58"], "heights_over_the_clean_slab's_highest_atom_but_H_ang": [2.4, 1.39, 3.89, 2.21, 1.32], "largest_move_of_a_slab_atom_but_H_ang": 0.37, "bader_charge_e": 0.23, "atoms'_Hirshfeld_moments_muB": [0.1, 0.1, 0.3, 0.2, 0.3], "moment_of_the_cell_muB": 1.0, "highest_filled_and_lowest_empty_level_on_the_mesh_from_the_vacuum_eV": [-4.35, -3.56], "binding_within_the_cluster_lifted_off_and_frozen_eV": 7.0, "binding_of_that_frozen_cluster_to_the_slab_eV": 1.1, "distance_to_its_periodic_image_ang": 9.5, "atoms_from_its_middle_ang": ["In -1.93 -1.05 0.16", "In -1.47 1.62 -0.85", "In 0.57 -0.59 1.64", "In 1.30 1.61 -0.03", "In 1.53 -1.59 -0.92"], "nearest_slab_atoms_ang": ["O -1.24 -2.20 -2.22", "H 0.39 3.61 -1.83", "O 0.12 -0.42 -3.56", "H -1.41 -3.15 -2.24", "H -4.50 0.75 -1.64"]}}, "lone_adatom": {"binding_against_the_free_atom_eV": {"r²SCAN+rVV10": 0.69, "PBEsol": 0.6, "rev-vdW-DF2": 0.61}, "in_r²SCAN+rVV10": {"each_atom's_nearest_in_the_slab_ang": ["H 2.71, O 2.71, O 2.73, H 2.96, H 3.02"], "heights_over_the_clean_slab's_highest_atom_but_H_ang": [1.59], "largest_move_of_a_slab_atom_but_H_ang": 0.36, "bader_charge_e": 0.17, "atoms'_Hirshfeld_moments_muB": [0.7], "moment_of_the_cell_muB": 1.0, "highest_filled_and_lowest_empty_level_on_the_mesh_from_the_vacuum_eV": [-3.19, -1.83]}}, "free_atom's_unpaired_electrons": {"r²SCAN+rVV10": 1.0, "PBEsol": 1.0, "rev-vdW-DF2": 1.0, "HSE06+D3(BJ)": 1.0}, "clean_slab_in_r²SCAN+rVV10": {"band_edges_from_the_vacuum_on_a_2x2_mesh_through_Gamma_eV": [-8.31, -1.59]}, "other_runs": "Those of the lone adatom, the clean slab and the other references are in this pair's record of two atoms, and each smaller cluster's in its own.", "notes_on_the_results": {"doubts": ["With 4 In a learned potential gave a lower structure that came too near its periodic image, such as an endless chain, so a larger cell may hold a lower and longer shape."]}, "run_times": ["relaxations with a learned potential, and not DFT, 5 runs (117 atoms): 1 to 39 s each on one shared H100.", "search for a cluster's structures on the learned potential PET-MAD-S v1.6.0 (117 atoms): 752 s on 8 vCPUs (AMD EPYC).", "search for a cluster's structures on the learned potential PET-OMat-S v1.0.0 (117 atoms): 1,371 s on 8 vCPUs (AMD EPYC).", "r²SCAN+rVV10 points of a first look at a cluster, in the DFT code, 6 runs (117 atoms): 86 to 318 s each on 8 vCPUs (AMD EPYC, Intel Xeon).", "r²SCAN+rVV10 points of a first look at a cluster (first steps chosen on PET-MAD-S v1.6.0, corrected to them), in the DFT code, 8 runs (117 atoms): 138 to 363 s each on 8 vCPUs (AMD EPYC, Intel Xeon).", "r²SCAN+rVV10 points of a first look at a cluster (first steps chosen on PET-OMat-S v1.0.0, corrected to them), in the DFT code, 8 runs (117 atoms): 143 to 448 s each on 8 vCPUs (AMD EPYC).", "r²SCAN+rVV10 points that relax a cluster, in the DFT code, 6 runs (117 atoms): 119 to 288 s each on 8 vCPUs (AMD EPYC, AMD EPYC 9755, Intel Xeon).", "r²SCAN+rVV10 points that relax a cluster (first steps chosen on PET-MAD-S v1.6.0, corrected to them), in the DFT code, 2 runs (117 atoms): 293 to 581 s each on 8 vCPUs (AMD EPYC).", "r²SCAN+rVV10 points that relax a cluster, with the search for lower states, in the DFT code, 3 runs (117 atoms): 284 to 886 s each on 16 vCPUs (AMD EPYC, Intel Xeon).", "r²SCAN+rVV10 points that relax a cluster, with the search for lower states (first steps chosen on PET-MAD-S v1.6.0, corrected to them), in the DFT code (117 atoms): 450 s on 16 vCPUs (Intel Xeon).", "PBEsol points that relax a cluster, with the search for lower states, in the DFT code, 2 runs (117 atoms): 380 to 542 s each on 16 vCPUs (AMD EPYC, Intel Xeon).", "rev-vdW-DF2 points that relax a cluster, with the search for lower states, in the DFT code, 2 runs (117 atoms): 250 to 455 s each on 16 vCPUs (AMD EPYC, Intel Xeon).", "r²SCAN+rVV10 single points of a cluster lifted off its slab, with the search for lower states, in the DFT code, 2 runs (5 atoms): 72 to 241 s each on 8 vCPUs (AMD EPYC)."]}